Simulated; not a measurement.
{"formula": "AcCd3P3", "space_group": "P6_3/mmc", "property": "effective masses", "method": {"name": "r²SCAN+rVV10 without spin–orbit coupling or phonons, as the bare bands' conductivity masses, averaged over each edge's carriers at 300 K", "program": "The DFT code and BoltzTraP2 26.3.1", "known_error": "In our tests against HSE06 with spin–orbit coupling, r²SCAN's mean masses were 8% off for the electrons of 12 semiconductors and 13% off for the holes of nine, which were mostly too light."}, "notes": ["A carrier's mass is the harmonic mean over directions.", "The distance to the next band is the least at one k-point, among the states within 0.1 eV of the edge.", "Spin–orbit coupling on its heavy atoms can change the masses markedly.", "Spin–orbit coupling splits a degenerate valence top, and can make the holes' density-of-states mass lighter."], "caution": "The crystal's structure or ground state is in some doubt; see the notes after the results.", "values": {"electron_mass_mₑ": 0.55, "electron_masses_by_direction_mₑ": {"in the ab plane": 0.46, "along c": 0.91}, "electron_density_of_states_mass_mₑ": 1.5, "effective_density_of_conduction_states_at_300_K_per_cm3": 4.5e+19, "conduction_bottom_at": "M", "distance_to_the_next_conduction_band_eV": 0.0, "hole_mass_mₑ": 0.51, "hole_masses_by_direction_mₑ": {"in the ab plane": 0.38, "along c": 1.6}, "hole_density_of_states_mass_mₑ": 0.91, "effective_density_of_valence_states_at_300_K_per_cm3": 2.2e+19, "valence_top_at": "Γ", "distance_to_the_next_valence_band_eV": 0.0}, "structure": {"cell": {"a": 4.339, "c": 21.459}, "sites": [["Ac", "2a", 0, 0, 0], ["Cd", "2c", "1/3", "2/3", 0.25], ["Cd", "4f", "1/3", "2/3", 0.63], ["P", "2d", "1/3", "2/3", 0.75], ["P", "4f", "1/3", "2/3", 0.0837]], "relaxed_in": "r²SCAN+rVV10", "starting_structure": "a guess, made by putting other elements into another crystal's structure, and relaxing or resizing it with learned potentials"}, "ground_state": {"method": "r²SCAN+rVV10", "program": "dft", "energy_above_hull_meV_per_atom": 0, "magnetic_order": "none"}, "notes_on_the_results": {"notes": ["Two bands meet at the valence top, to within 5 meV.", "The remaining notes are on the crystal's structure and ground state.", "At its size, the gap in r²SCAN+rVV10 is typically 20 to 40% too narrow, by our tests, and can be under half the real one."]}, "run_times": {"this_property": ["r²SCAN+rVV10 single point with band energies, 6 runs (14 atoms, 98 k-points): from 12 s (bands at 28 k-points) to 70 s (bands at 320 k-points) on 16 vCPUs, summing to 2.9 min.", "BoltzTraP2, band interpolation and Boltzmann transport (14 atoms, 6 bands, 367 irreducible k-points): 12 s on 4 vCPUs (Intel Xeon).", "Together these used 47 vCPU-minutes."]}}